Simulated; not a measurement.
{"material": "Fm-3m Li₂S(111) on P-31m SrSb₂O₆(11-20)", "family": "junctions of semiconductors and insulators", "design": {"substrate": "SrSb2O6", "film": "Li2S", "fit": 1}, "method": "One abrupt interface between two stoichiometric slabs in vacuum, at 0 K, with the film strained to the substrate. Indices are on the axes of each space group's standard setting. Each crystal was relaxed beforehand in r²SCAN+rVV10 in VASP. The learned potential PET-MAD ranked its faces and endings, and with D3 chose the arrangement, and but for magnetic metals and some other magnets set the film's thinning and inner displacements and each slab's far face, which DFT holds as they are. r²SCAN+rVV10 in our DFT code (PAW, 480 eV, dipole correction) relaxed up to 6 Å on each side of the interface, and the same atoms of each slab alone, for up to three pairs of endings. The values are those of the pair with the highest work of separation less the cost of its two cuts, which is the potential's less what the bare slabs gain in DFT. Band edges are those of the unstrained bulk crystals in HSE06, plus any spin–orbit shift from r²SCAN in VASP, lined up by the atoms' potentials in each slab's middle, and followed to the interface along any field there.", "check_against_measurements": {"summary": "The valence offsets were compared with published measurements on 103 pairs, whatever face was measured, and the conduction offsets on 40, many of them derived from measured gaps. They were 0.91 and 0.93 eV off (root mean square). Half of the valence offsets were within 0.38 eV, but 19 missed by over 1 eV, and the worst by 3.9 eV. Sorted afterwards, those with a face that is said to be made neutral by a partly filled plane, or with a warning of a field, did no better than predicting no change, and those with a gap of over 6 eV were about 1.2 eV off. The work and the dipole are unchecked. About a fifth of the library was added after this comparison: most of its magnets, ordered alloys and semimetals, every crystal of over 24 atoms, and those with Pr, Nd or a noble gas.", "properties": {"valence offset": {"bar": "missed, with a mean error in a change of 0.92 eV, against a bar of 0.35 and 1.76 for predicting no change", "least_change_taken_as_resolved": "0.95 eV"}, "conduction offset": {"bar": "missed, with a mean error in a change of 0.70 eV, against a bar of 0.35 and 1.42 for predicting no change", "least_change_taken_as_resolved": "0.95 eV"}}}, "known_limit": "Our DFT code often warns that a k-mesh, which is shifted off Γ, lacks the crystal's symmetry. For 107 bulk crystals with that warning, the HSE06 gaps were within 0.1 eV of VASP's. Its effect on the slabs is untested.", "warnings": ["Nothing tests how far the two crystals would react in time, or whether this interface could be grown. Other faces, endings or oxygen contents can give very different values."], "caution": "Some of these results are doubtful; see the notes after them.", "substrate": {"formula": "SrSb2O6", "space_group": "P-31m", "lattice_lengths_A": [5.286, 5.286, 5.347], "face": "(11-20)", "cells_in_the_ending": 1, "outer_planes_before_relaxing": "O₂, O at 0.3 Å, SrSb₂ at 1.0 Å, O at 1.6 Å", "on_the_relaxed_bare_face": "each element's outermost atom lies at a depth of 0.0 Å for O, 1.0 Å for Sr and 1.1 Å for Sb", "hse06_gap_eV": 4.86, "r2scan_rvv10_gap_without_spin_orbit_coupling_eV": 3.7, "spin_orbit_coupling_included": true, "bare_ionisation_energy_eV": 8.85, "bare_electron_affinity_eV": 3.99}, "film": {"formula": "Li2S", "space_group": "Fm-3m", "lattice_lengths_A": [5.66, 5.66, 5.66], "face": "(111)", "cells_in_the_ending": 1, "outer_planes_before_relaxing": "Li, S at 0.8 Å, Li at 1.6 Å", "on_the_relaxed_bare_face": "each element's outermost atom lies at a depth of 0.0 Å for Li and 0.7 Å for S", "note": "The lattice lengths are the unstrained crystal's, and the bare levels the strained film's.", "hse06_gap_eV": 4.32, "r2scan_rvv10_gap_without_spin_orbit_coupling_eV": 3.8, "spin_orbit_coupling_included": false, "bare_ionisation_energy_eV": 5.18, "bare_electron_affinity_eV": 0.86}, "fit": "7 cells of Li₂S(111) on 2 of SrSb₂O₆(11-20), with [12-3] along [1-101], in 97.9 Å² and 252 atoms; the film is strained by +1.0% and −0.1% in the plane and −0.1% along its normal", "values": {"valence_offset_eV": 2.26, "conduction_offset_eV": 1.73, "work_of_separation_J_per_m2": 0.83, "shortest_distance_across_A": 1.82, "interface_dipole_eV": -1.4, "alignment": "staggered (type II), with the lower conduction edge in SrSb₂O₆ and the higher valence edge in Li₂S"}, "standard_errors": {}, "definitions": {"valence_offset_eV": "The film's valence edge less the substrate's.", "conduction_offset_eV": "The film's conduction edge less the substrate's.", "work_of_separation_J_per_m2": "The energy to part the interface into two relaxed slabs, with the film still strained.", "shortest_distance_across_A": "The shortest distance between an atom of the substrate and one of the film.", "interface_dipole_eV": "How far joining raises the film's levels against the substrate's, from where a common vacuum level puts them."}, "search": ["the learned potential PET-MAD, with D3's dispersion, relaxed 32 placings, and has a work of separation of 0.96 J/m² for this one", "SrSb₂O₆ ends, before relaxing and in one cell of its face, in O₂, O at 0.3 Å, SrSb₂ at 1.0 Å, O at 1.6 Å", "Li₂S ends, before relaxing and in one cell of its face, in Li, S at 0.8 Å, Li at 1.6 Å"], "other_endings": [], "bonding": "shortest distance across 1.82 Å (Li–O, the film's atom first); contacts within 1.17 times their covalent radii and 0.7 Å of both atoms' shortest: Li–O 10.2 per nm² at 1.82–2.15 Å, S–Sb 2.0 per nm² at 2.52–2.58 Å, S–Sr 2.0 per nm² at 3.33–3.47 Å, Li–Sr 1.0 per nm² at 3.44 Å", "structure": {"cell_A": [[5.347, 9.156, 0.0], [-5.347, 9.156, 0.0], [0.0, 0.0, 50.4]], "symbols": "O O O Sr Sb Sb O O O O O O Sr Sb Sb O O O O O O Sr Sb Sb O O O O O O Sr Sb Sb O O O O O O Sr Sb Sb O O O O O O Sr Sb Sb O O O O O O Sr Sb Sb O O O O O O Sr Sb Sb O O O O O O Sr Sb Sb O O O O O O Sr Sb Sb O O O O O O Sr Sb Sb O O O O O O Sr Sb Sb O O O O O O Sr Sb Sb O O O O O O Sr Sb Sb O O O Li S Li Li S Li Li S Li Li S Li Li S Li Li S Li Li S Li Li S Li Li S Li Li S Li Li S Li Li S Li Li S Li Li S Li Li S Li Li S Li Li S Li Li S Li Li S Li Li S Li Li S Li Li S Li Li S Li Li S Li Li S Li Li S Li Li S Li Li S Li Li S Li Li S Li Li S Li Li S Li Li S Li Li S Li Li S Li Li S Li Li S Li Li S Li Li S Li Li S Li Li S Li Li S Li", "substrate_atoms": 126, "positions_from_the_learned_potential_A": [[-3.76, 10.86, 6.73], [1.59, 7.45, 6.72], [1.15, 4.58, 7.31], [0.12, 9.15, 7.74], [2.3, 6.11, 7.79], [-3.04, 12.19, 7.79], [-1.77, 13.73, 8.05], [3.7, 7.31, 8.72], [-1.65, 11.0, 8.72], [1.46, 6.31, 9.55], [1.46, 2.85, 9.55], [1.57, 9.15, 9.76], [-0.13, 4.58, 10.31], [-2.67, 10.69, 10.41], [2.68, 7.62, 10.41], [3.81, 9.15, 11.02], [-1.56, 12.0, 11.41], [-1.56, 15.46, 11.41], [-3.78, 10.88, 12.07], [1.57, 7.43, 12.07], [1.57, 4.58, 12.41], [-0.0, 9.16, 13.06], [2.67, 6.1, 13.06], [-2.67, 12.21, 13.06], [-1.57, 13.73, 13.71], [3.78, 7.43, 14.06], [-1.57, 10.88, 14.06], [1.57, 6.3, 14.71], [1.57, 2.85, 14.71], [1.57, 9.16, 15.06], [-0.0, 4.58, 15.71], [-2.67, 10.68, 15.71], [2.67, 7.63, 15.71], [3.78, 9.16, 16.36], [-1.57, 12.01, 16.7], [-1.57, 15.46, 16.7], [-3.78, 10.88, 17.35], [1.57, 7.43, 17.35], [1.57, 4.58, 17.7], [0.0, 9.16, 18.35], [2.67, 6.1, 18.35], [-2.67, 12.21, 18.35], [-1.57, 13.73, 19.0], [3.76, 7.46, 19.35], [-1.61, 10.88, 19.39], [1.59, 6.26, 20.01], [1.55, 2.89, 20.05], [1.49, 9.04, 20.53], [0.0, 4.65, 21.0], [-2.68, 10.77, 21.09], [2.73, 7.52, 21.04], [3.75, 9.12, 21.69], [-1.62, 12.19, 21.95], [-1.37, 15.38, 21.89], [-3.53, 10.93, 22.97], [1.7, 6.99, 22.68], [1.89, 4.56, 24.03], [-0.03, 0.18, 23.64], [3.21, 6.04, 23.7], [-2.09, 12.03, 23.9], [-0.93, 13.68, 24.06], [3.84, 7.63, 24.41], [-0.72, 10.82, 24.28], [1.59, 10.86, 6.73], [-3.76, 7.45, 6.72], [1.15, 13.73, 7.31], [-5.23, 9.15, 7.74], [-3.04, 6.11, 7.79], [2.3, 12.19, 7.79], [-1.77, 4.58, 8.05], [-1.65, 7.31, 8.72], [3.7, 11.0, 8.72], [1.46, 15.46, 9.55], [1.46, 12.01, 9.55], [-3.78, 9.15, 9.76], [-0.13, 13.73, 10.31], [2.68, 10.69, 10.41], [-2.67, 7.62, 10.41], [-1.53, 9.15, 11.02], [-1.56, 2.85, 11.41], [-1.56, 6.3, 11.41], [1.57, 10.88, 12.07], [-3.78, 7.43, 12.07], [1.57, 13.73, 12.41], [0.0, 18.31, 13.06], [-2.67, 6.1, 13.06], [2.67, 12.21, 13.06], [-1.57, 4.58, 13.71], [-1.57, 7.43, 14.06], [3.78, 10.88, 14.06], [1.57, 15.46, 14.71], [1.57, 12.01, 14.71], [-3.78, 9.16, 15.06], [-0.0, 13.73, 15.71], [2.67, 10.68, 15.71], [-2.67, 7.63, 15.71], [-1.57, 9.16, 16.36], [-1.57, 2.85, 16.7], [-1.57, 6.3, 16.7], [1.57, 10.88, 17.35], [-3.78, 7.43, 17.35], [1.57, 13.73, 17.7], [0.0, 18.31, 18.35], [-2.67, 6.1, 18.35], [2.67, 12.21, 18.35], [-1.57, 4.58, 19.0], [-1.62, 7.49, 19.33], [3.73, 10.78, 19.29], [1.53, 15.51, 20.0], [1.55, 11.94, 19.95], [-3.88, 9.25, 20.52], [0.1, 13.66, 20.98], [2.66, 10.61, 20.94], [-2.72, 7.7, 21.0], [-1.55, 9.21, 21.61], [-1.51, 2.83, 21.78], [-1.62, 6.31, 21.85], [1.56, 11.07, 22.53], [-3.63, 7.56, 22.81], [1.65, 13.86, 23.34], [0.3, 8.98, 23.29], [-2.38, 6.28, 23.72], [2.86, 12.29, 23.45], [-1.25, 4.6, 23.86], [-0.83, 7.14, 24.39], [3.65, 11.0, 24.53], [4.48, 9.84, 43.68], [-3.92, 9.4, 43.03], [-1.63, 8.97, 42.18], [-3.92, 9.4, 40.57], [-1.63, 8.97, 39.75], [4.48, 9.84, 38.95], [-1.63, 8.97, 37.32], [4.48, 9.84, 36.5], [-3.92, 9.41, 35.68], [4.48, 9.84, 34.05], [-3.92, 9.41, 33.24], [-1.63, 8.97, 32.42], [-3.92, 9.41, 30.79], [-1.67, 8.98, 29.98], [4.54, 9.79, 29.22], [-0.93, 7.22, 26.23], [-2.58, 11.44, 26.45], [-3.53, 9.26, 26.56], [-3.16, 7.22, 43.68], [-0.87, 6.79, 43.03], [1.43, 6.35, 42.18], [-0.87, 6.78, 40.57], [1.43, 6.35, 39.75], [-3.16, 7.23, 38.95], [1.42, 6.35, 37.32], [-3.16, 7.23, 36.5], [-0.87, 6.79, 35.68], [-3.16, 7.23, 34.05], [-0.87, 6.79, 33.24], [1.42, 6.35, 32.42], [-0.87, 6.79, 30.79], [1.4, 6.39, 30.05], [-3.13, 7.25, 29.32], [1.38, 6.48, 27.63], [0.87, 8.61, 26.68], [0.19, 5.44, 24.59], [-1.63, 15.07, 43.68], [0.66, 14.64, 43.03], [-2.39, 5.04, 42.18], [0.66, 14.63, 40.57], [-2.39, 5.04, 39.75], [-1.63, 15.07, 38.95], [-2.4, 5.05, 37.32], [-1.63, 15.07, 36.5], [0.66, 14.64, 35.68], [-1.63, 15.07, 34.05], [0.66, 14.64, 33.24], [-2.4, 5.05, 32.42], [0.66, 14.64, 30.79], [-2.43, 5.06, 29.97], [-1.7, 15.06, 29.22], [-2.52, 5.0, 27.39], [-3.42, 6.86, 25.99], [0.56, 13.98, 25.14], [1.43, 12.45, 43.68], [-1.63, 2.86, 43.03], [0.66, 2.43, 42.18], [-1.63, 2.86, 40.57], [0.66, 2.43, 39.75], [1.42, 12.46, 38.95], [0.66, 2.43, 37.32], [1.42, 12.46, 36.5], [-1.63, 2.87, 35.68], [1.42, 12.46, 34.05], [-1.63, 2.87, 33.24], [0.66, 2.43, 32.42], [-1.63, 2.87, 30.79], [0.69, 2.44, 30.01], [1.42, 12.43, 29.12], [0.63, 2.54, 27.6], [-0.21, 4.74, 26.91], [-1.47, 2.7, 26.14], [-2.39, 11.15, 43.68], [-0.1, 10.71, 43.03], [2.19, 10.28, 42.18], [-0.1, 10.71, 40.57], [2.19, 10.27, 39.75], [-2.4, 11.15, 38.95], [2.19, 10.28, 37.32], [-2.4, 11.15, 36.5], [-0.1, 10.71, 35.68], [-2.4, 11.15, 34.05], [-0.1, 10.71, 33.24], [2.19, 10.28, 32.42], [-0.1, 10.71, 30.79], [2.21, 10.28, 30.0], [-2.36, 11.13, 29.14], [2.29, 10.25, 27.53], [1.45, 12.37, 26.71], [-0.18, 10.67, 26.05], [0.66, 8.53, 43.68], [2.95, 8.1, 43.03], [-0.1, 16.82, 42.18], [2.95, 8.09, 40.57], [-0.1, 16.81, 39.75], [0.66, 8.53, 38.95], [-0.1, 16.82, 37.32], [0.66, 8.53, 36.5], [2.95, 8.1, 35.68], [0.66, 8.53, 34.05], [2.95, 8.1, 33.24], [-0.1, 16.82, 32.42], [2.95, 8.1, 30.79], [-0.07, 16.77, 29.98], [0.57, 8.62, 29.06], [-0.14, 16.55, 27.38], [4.83, 9.71, 26.92], [3.11, 8.14, 26.02], [-0.1, 4.61, 43.68], [2.19, 4.17, 43.03], [-0.87, 12.89, 42.18], [2.19, 4.17, 40.57], [-0.87, 12.89, 39.75], [-0.1, 4.61, 38.95], [-0.87, 12.89, 37.32], [-0.1, 4.61, 36.5], [2.19, 4.17, 35.68], [-0.1, 4.61, 34.05], [2.19, 4.17, 33.24], [-0.87, 12.89, 32.42], [2.19, 4.17, 30.79], [-0.87, 12.87, 29.97], [-0.13, 4.66, 29.24], [-0.82, 13.0, 27.47], [-1.81, 15.03, 26.87], [1.94, 4.41, 26.12]], "relaxed_positions_A": [[-3.76, 10.86, 6.73], [1.59, 7.45, 6.72], [1.15, 4.58, 7.31], [0.12, 9.15, 7.74], [2.3, 6.11, 7.79], [-3.04, 12.19, 7.79], [-1.77, 13.73, 8.05], [3.7, 7.31, 8.72], [-1.65, 11.0, 8.72], [1.46, 6.31, 9.55], [1.46, 2.85, 9.55], [1.57, 9.15, 9.76], [-0.13, 4.58, 10.31], [-2.67, 10.69, 10.41], [2.68, 7.62, 10.41], [3.81, 9.15, 11.02], [-1.56, 12.0, 11.41], [-1.56, 15.46, 11.41], [-3.78, 10.88, 12.07], [1.57, 7.43, 12.07], [1.57, 4.58, 12.41], [0.0, 9.16, 13.06], [2.67, 6.1, 13.06], [-2.67, 12.21, 13.06], [-1.57, 13.73, 13.71], [3.78, 7.43, 14.06], [-1.57, 10.88, 14.06], [1.57, 6.3, 14.71], [1.57, 2.85, 14.71], [1.57, 9.16, 15.06], [0.0, 4.58, 15.71], [-2.67, 10.68, 15.71], [2.67, 7.63, 15.71], [3.78, 9.16, 16.36], [-1.57, 12.01, 16.7], [-1.57, 15.46, 16.7], [-3.78, 10.88, 17.35], [1.57, 7.43, 17.35], [1.57, 4.58, 17.7], [0.0, 9.16, 18.35], [2.67, 6.1, 18.35], [-2.67, 12.21, 18.35], [-1.57, 13.73, 19.0], [3.75, 7.46, 19.33], [-1.61, 10.88, 19.37], [1.59, 6.27, 19.99], [1.54, 2.88, 20.03], [1.5, 9.05, 20.51], [0.02, 4.65, 21.04], [-2.68, 10.77, 21.07], [2.73, 7.53, 21.02], [3.76, 9.12, 21.66], [-1.63, 12.19, 21.92], [-1.37, 15.39, 21.86], [-3.54, 10.93, 22.93], [1.7, 6.98, 22.64], [1.89, 4.56, 23.99], [-0.04, 0.18, 23.63], [3.2, 6.03, 23.67], [-2.1, 12.02, 23.88], [-0.93, 13.68, 24.0], [3.8, 7.64, 24.37], [-0.71, 10.82, 24.22], [1.59, 10.86, 6.73], [-3.76, 7.45, 6.72], [1.15, 13.73, 7.31], [-5.23, 9.15, 7.74], [-3.04, 6.11, 7.79], [2.3, 12.19, 7.79], [-1.77, 4.58, 8.05], [-1.65, 7.31, 8.72], [3.7, 11.0, 8.72], [1.46, 15.46, 9.55], [1.46, 12.01, 9.55], [-3.78, 9.15, 9.76], [-0.13, 13.73, 10.31], [2.68, 10.69, 10.41], [-2.67, 7.62, 10.41], [-1.53, 9.15, 11.02], [-1.56, 2.85, 11.41], [-1.56, 6.3, 11.41], [1.57, 10.88, 12.07], [-3.78, 7.43, 12.07], [1.57, 13.73, 12.41], [0.0, 18.31, 13.06], [-2.67, 6.1, 13.06], [2.67, 12.21, 13.06], [-1.57, 4.58, 13.71], [-1.57, 7.43, 14.06], [3.78, 10.88, 14.06], [1.57, 15.46, 14.71], [1.57, 12.01, 14.71], [-3.78, 9.16, 15.06], [0.0, 13.73, 15.71], [2.67, 10.68, 15.71], [-2.67, 7.63, 15.71], [-1.57, 9.16, 16.36], [-1.57, 2.85, 16.7], [-1.57, 6.3, 16.7], [1.57, 10.88, 17.35], [-3.78, 7.43, 17.35], [1.57, 13.73, 17.7], [0.0, 18.31, 18.35], [-2.67, 6.1, 18.35], [2.67, 12.21, 18.35], [-1.57, 4.58, 19.0], [-1.63, 7.49, 19.31], [3.73, 10.78, 19.27], [1.52, 15.51, 19.98], [1.54, 11.93, 19.94], [-3.87, 9.25, 20.49], [0.12, 13.65, 21.02], [2.66, 10.62, 20.93], [-2.72, 7.7, 20.98], [-1.55, 9.2, 21.58], [-1.51, 2.84, 21.75], [-1.62, 6.31, 21.83], [1.57, 11.07, 22.51], [-3.64, 7.55, 22.76], [1.65, 13.86, 23.31], [0.3, 8.96, 23.27], [-2.39, 6.27, 23.7], [2.85, 12.29, 23.44], [-1.25, 4.59, 23.83], [-0.82, 7.13, 24.35], [3.64, 10.99, 24.5], [4.48, 9.84, 43.73], [-3.92, 9.4, 43.08], [-1.63, 8.97, 42.24], [-3.92, 9.4, 40.63], [-1.63, 8.97, 39.8], [4.48, 9.84, 39.0], [-1.63, 8.97, 37.37], [4.48, 9.84, 36.55], [-3.93, 9.41, 35.74], [4.48, 9.84, 34.11], [-3.93, 9.41, 33.29], [-1.63, 8.97, 32.47], [-3.93, 9.41, 30.84], [-1.67, 8.98, 30.0], [4.55, 9.79, 29.24], [-0.92, 7.21, 26.2], [-2.6, 11.45, 26.35], [-3.53, 9.26, 26.53], [-3.16, 7.22, 43.73], [-0.87, 6.79, 43.08], [1.43, 6.35, 42.24], [-0.87, 6.79, 40.63], [1.43, 6.35, 39.8], [-3.16, 7.23, 39.0], [1.42, 6.35, 37.37], [-3.16, 7.23, 36.55], [-0.87, 6.79, 35.74], [-3.16, 7.23, 34.11], [-0.87, 6.79, 33.29], [1.42, 6.35, 32.47], [-0.87, 6.79, 30.84], [1.4, 6.39, 30.07], [-3.13, 7.25, 29.43], [1.39, 6.48, 27.65], [0.87, 8.61, 26.67], [0.18, 5.42, 24.58], [-1.63, 15.07, 43.73], [0.66, 14.64, 43.08], [-2.39, 5.05, 42.24], [0.66, 14.63, 40.63], [-2.39, 5.04, 39.8], [-1.63, 15.07, 39.0], [-2.4, 5.05, 37.37], [-1.63, 15.07, 36.55], [0.66, 14.64, 35.74], [-1.63, 15.07, 34.11], [0.66, 14.64, 33.29], [-2.4, 5.05, 32.47], [0.66, 14.64, 30.84], [-2.43, 5.06, 29.99], [-1.71, 15.05, 29.24], [-2.52, 5.01, 27.42], [-3.44, 6.85, 25.92], [0.53, 13.99, 25.14], [1.42, 12.46, 43.73], [-1.63, 2.86, 43.08], [0.66, 2.43, 42.24], [-1.63, 2.86, 40.63], [0.66, 2.43, 39.8], [1.42, 12.46, 39.0], [0.66, 2.43, 37.37], [1.42, 12.46, 36.55], [-1.63, 2.87, 35.74], [1.42, 12.46, 34.11], [-1.63, 2.87, 33.29], [0.66, 2.43, 32.47], [-1.63, 2.87, 30.84], [0.69, 2.45, 30.03], [1.43, 12.43, 29.15], [0.63, 2.55, 27.61], [-0.21, 4.74, 26.9], [-1.46, 2.67, 26.12], [-2.4, 11.15, 43.73], [-0.1, 10.71, 43.08], [2.19, 10.28, 42.24], [-0.1, 10.71, 40.63], [2.19, 10.28, 39.8], [-2.4, 11.15, 39.0], [2.19, 10.28, 37.37], [-2.4, 11.15, 36.55], [-0.11, 10.71, 35.74], [-2.4, 11.15, 34.11], [-0.11, 10.71, 33.29], [2.19, 10.28, 32.47], [-0.11, 10.71, 30.84], [2.21, 10.28, 30.02], [-2.37, 11.13, 29.27], [2.29, 10.24, 27.55], [1.46, 12.37, 26.68], [-0.15, 10.67, 25.99], [0.66, 8.53, 43.73], [2.95, 8.1, 43.08], [-0.1, 16.82, 42.24], [2.95, 8.09, 40.63], [-0.1, 16.82, 39.8], [0.66, 8.53, 39.0], [-0.11, 16.82, 37.37], [0.66, 8.53, 36.55], [2.95, 8.1, 35.74], [0.66, 8.53, 34.11], [2.95, 8.1, 33.29], [-0.11, 16.82, 32.47], [2.95, 8.1, 30.84], [-0.08, 16.76, 30.01], [0.57, 8.62, 29.08], [-0.16, 16.57, 27.47], [4.84, 9.7, 26.91], [3.12, 8.15, 26.01], [-0.1, 4.61, 43.73], [2.19, 4.17, 43.08], [-0.87, 12.89, 42.24], [2.19, 4.17, 40.63], [-0.87, 12.89, 39.8], [-0.11, 4.61, 39.0], [-0.87, 12.89, 37.37], [-0.11, 4.61, 36.55], [2.19, 4.17, 35.74], [-0.11, 4.61, 34.11], [2.19, 4.17, 33.29], [-0.87, 12.89, 32.47], [2.19, 4.17, 30.84], [-0.87, 12.87, 29.98], [-0.12, 4.67, 29.25], [-0.81, 12.99, 27.5], [-1.8, 15.02, 26.85], [1.93, 4.42, 26.09]], "largest_force_eV_per_A": 0.034}, "notes_on_the_results": {"warnings": ["The joined cell has rearranged, moving an atom of Li in Li₂S by 2.3 Å, and another search could end elsewhere.", "The crystals have begun to react or mix, and the values include that. These atoms have lost at least half of their shortest bonds to their own crystal, and are bonded to the other: 1 Li of Li₂S (from S to O)."]}, "run_times": ["structure search with the learned potential PET-MAD and D3 (252 atoms): 636 s on 16 vCPUs (AMD EPYC).", "r²SCAN+rVV10 potentials and edges of a bulk crystal in our DFT code, 2 runs (3 to 9 atoms): 5 to 6 s each on 16 vCPUs (AMD EPYC).", "HSE06 band edges of a bulk crystal in our DFT code, 2 runs (3 to 9 atoms): 5 to 9 s each on 16 vCPUs (AMD EPYC).", "r²SCAN+rVV10 relaxation of a slab in our DFT code, 3 runs (126 to 252 atoms): 26 to 676 s each on 16 vCPUs (Intel Xeon).", "r²SCAN+rVV10 single point of a slab in our DFT code, 3 runs (126 to 252 atoms): 47 to 210 s each on 16 vCPUs (Intel Xeon)."]}